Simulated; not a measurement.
{"formula": "RaMgCr2O8", "space_group": "P-3m1", "property": "Bader charges", "method": {"name": "r²SCAN, with Bader's analysis of the density", "program": "our DFT code", "known_error": "In our tests on over 100 crystals, our DFT code's and VASP's mean charges of an element differed by 0.01 e in the median, and by about 0.3 e at most, in perchlorates, where our DFT code's match a calculation with all the electrons."}, "notes": ["Sites are numbered by element in the order of the structure's list, and are given only where an element's atoms differ by 0.05 e or more.", "A Bader charge is not an oxidation state: in a salt it's usually smaller, and in an alloy it also counts how the atoms share the space.", "Our own script averages the atoms' charges, and gives any maximum of the density on a bond between two like atoms of a non-metal or metalloid to those atoms.", "The values leave out spin–orbit coupling.", "The remaining notes are on the crystal's structure and ground state.", "Nearly all the compounds of Ra from which the hull is built are copies of like elements' compounds, so a missing competing phase is likelier than usual.", "In a chromate or an alkali metal's vanadate, the gap in r²SCAN can be too wide, as four were by 15 to 23% in our tests."], "values": {"mean_charges_e": {"Ra": 1.74, "Mg": 1.78, "Cr": 2.21, "O": -0.99}, "charges_of_unlike_sites_e": {"O1": -0.93, "O2": -1.01}, "mean_basin_volumes_Å3": {"Ra": 27.5, "Mg": 4.6, "Cr": 7.2, "O": 17.2}}, "structure": {"cell": {"a": 5.46, "c": 7.433}, "sites": [["Ra", "1a", 0, 0, 0], ["Mg", "1b", 0, 0, 0.5], ["Cr", "2d", "1/3", "2/3", 0.2573], ["O", "2d", "1/3", "2/3", 0.0377], ["O", "6i", 0.1687, 0.8313, 0.3256]], "relaxed_in": "r²SCAN", "starting_structure": "a guess, made by putting other elements into another crystal's structure, with its cell estimated from like compounds, by learned potentials and a fit to DFT's volumes"}, "ground_state": {"method": "r²SCAN", "program": "our DFT code", "energy_above_hull_meV_per_atom": 4, "magnetic_order": "none"}, "repeats": [{"of": "Bader's analysis", "report": ["The program critic2 divided VASP's r²SCAN density of our DFT code's structure among the atoms by Bader's method.", "Bader charges, in e, as each element's mean: Ra +1.74, Mg +1.72, Cr +2.17 and O −0.97.", "Where an element's atoms differ, their charges by site are: O1 −0.93 and O2 −0.99."]}], "notes_on_the_results": {"notes": ["The basins leave out 4% of the cell, where the density is under 0.001 electrons per bohr³."]}, "run_times": {"this_property": ["Our DFT code, r²SCAN single point with Bader charges (12 atoms, 240 k-points): 25 s on 4 vCPUs (Intel Xeon)."]}}